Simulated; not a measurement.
{"series": "The clean faces of Mo5Si3 in I4/mcm (140)", "what_changes": "the face and its ending", "about": "These values are gathered from the members' own records, and the series may have further members that aren't given here. A pair of members is compared in the methods that have both. The methods disagree on it if two put it in opposite orders, each by more than any stated margin, and it's otherwise too close to tell if one is within that margin. Signs are counted likewise. A percentage is null where the mean size is within the margin. Agreement between methods doesn't show that they're right.", "quantities": [{"quantity": "the surface energy, in J/m²", "methods_and_checks": ["Plane-wave PAW DFT, with no Hubbard U or spin–orbit coupling. rev-vdW-DF2 made the structures, and the other functionals are single points on those. Each energy had a search for lower electronic states, and is extrapolated to no smearing. optB88-vdW is close kin to rev-vdW-DF2, so their agreement shows little, and RPBE has no dispersion, which leaves layered and molecular crystals strained or unbound. Each slab is at least 12 Å thick, with the same ending on both sides and its middle held, and was shaken and relaxed in the face's smallest cell, so no larger reconstruction was searched. optB88-vdW and RPBE have spin on a slab only where rev-vdW-DF2 found a moment. Only up to nine faces with the smallest cells were tried, and none whose two sides can't be alike. Surface energies are at the middle of the range of chemical potentials, whose limits are where the film lies beside its neighbours among the solids that were calculated, by each functional's static energies. The indices are those of a cell with sides of 9.661, 9.661 and 4.905 Å. These surface energies and work functions haven't been checked against measurements."], "members": [{"member": "(110), ending 5, whose outer planes as cut, with their depths in Å, are Si2 0.0; Mo2 1.0; Si 1.1; Mo2 2.1", "rev-vdW-DF2": 2.23, "r²SCAN+rVV10": 2.44, "optB88-vdW": 2.03, "RPBE": 1.86}, {"member": "(100), ending 4, whose outer planes as cut, with their depths in Å, are Si2 0.0; Mo2 0.9; Mo2Si2 1.6; Mo2 2.4", "rev-vdW-DF2": 2.4, "r²SCAN+rVV10": 2.63, "optB88-vdW": 2.2, "RPBE": 2.02}, {"member": "(101), ending 5, whose outer planes as cut, with their depths in Å, are Mo 0.0; Si 0.4; Mo 0.6; MoSi 0.8", "rev-vdW-DF2": 2.54, "r²SCAN+rVV10": 2.75, "optB88-vdW": 2.36, "RPBE": 2.11}, {"member": "(101), ending 1, whose outer planes as cut, with their depths in Å, are Si 0.0; Mo 0.3; MoSi 0.4; Mo 0.5", "rev-vdW-DF2": 2.56, "r²SCAN+rVV10": 2.77, "optB88-vdW": 2.37, "RPBE": 2.15}, {"member": "(100), ending 1, whose outer planes as cut, with their depths in Å, are Si2 0.0; Mo2 0.6; Mo2 1.0; Si2 1.6", "rev-vdW-DF2": 2.57, "r²SCAN+rVV10": 2.8, "optB88-vdW": 2.37, "RPBE": 2.16}, {"member": "(101), ending 3, whose outer planes as cut, with their depths in Å, are Si 0.0; Mo 0.4; Mo 1.1; Si 1.5", "rev-vdW-DF2": 2.61, "r²SCAN+rVV10": 2.83, "optB88-vdW": 2.41, "RPBE": 2.19}, {"member": "(110), ending 2, whose outer planes as cut, with their depths in Å, are Mo2Si2 0.0; Mo2 1.4; Si 2.3; Mo2 2.4", "rev-vdW-DF2": 2.65, "r²SCAN+rVV10": 2.87, "optB88-vdW": 2.48, "RPBE": 2.28}, {"member": "(101), ending 4, whose outer planes as cut, with their depths in Å, are Mo 0.0; Mo 0.7; Si 1.1; Mo 1.3", "rev-vdW-DF2": 2.8, "r²SCAN+rVV10": 3.02, "optB88-vdW": 2.61, "RPBE": 2.34}, {"member": "(110), ending 4, whose outer planes as cut, with their depths in Å, are Si 0.0; Mo2 0.1; Si2 1.1; Mo2 2.1", "rev-vdW-DF2": 2.83, "r²SCAN+rVV10": 3.04, "optB88-vdW": 2.62, "RPBE": 2.4}, {"member": "(110), ending 6, whose outer planes as cut, with their depths in Å, are Mo2 0.0; Si 0.1; Mo2 1.0; Mo2Si2 2.4", "rev-vdW-DF2": 3.02, "r²SCAN+rVV10": 3.25, "optB88-vdW": 2.85, "RPBE": 2.53}, {"member": "(100), ending 3, whose outer planes as cut, with their depths in Å, are Mo2 0.0; Si2 0.6; Mo2 1.4; Mo2Si2 2.2", "rev-vdW-DF2": 3.04, "r²SCAN+rVV10": 3.22, "optB88-vdW": 2.85, "RPBE": 2.59}, {"member": "(101), ending 2, whose outer planes as cut, with their depths in Å, are Mo 0.0; MoSi 0.1; Mo 0.2; Si 0.5", "rev-vdW-DF2": 3.08, "r²SCAN+rVV10": 3.32, "optB88-vdW": 2.87, "RPBE": 2.62}, {"member": "(100), ending 5, whose outer planes as cut, with their depths in Å, are Mo2 0.0; Mo2Si2 0.7; Mo2 1.5; Si2 2.4", "rev-vdW-DF2": 3.11, "r²SCAN+rVV10": 3.33, "optB88-vdW": 2.93, "RPBE": 2.64}, {"member": "(100), ending 6, whose outer planes as cut, with their depths in Å, are Mo2Si2 0.0; Mo2 0.7; Si2 1.6; Mo2 2.2", "rev-vdW-DF2": 3.17, "r²SCAN+rVV10": 3.47, "optB88-vdW": 2.96, "RPBE": 2.76}, {"member": "(100), ending 7, whose outer planes as cut, with their depths in Å, are Mo2 0.0; Si2 0.9; Mo2 1.4; Mo2 1.9", "rev-vdW-DF2": 3.17, "r²SCAN+rVV10": 3.44, "optB88-vdW": 2.96, "RPBE": 2.7}, {"member": "(110), ending 1, whose outer planes as cut, with their depths in Å, are Mo2 0.0; Mo2Si2 1.4; Mo2 2.7; Si 3.6", "rev-vdW-DF2": 3.27, "r²SCAN+rVV10": 3.52, "optB88-vdW": 3.07, "RPBE": 2.81}, {"member": "(110), ending 3, whose outer planes as cut, with their depths in Å, are Mo2 0.0; Si 0.9; Mo2 1.0; Si2 2.1", "rev-vdW-DF2": 3.33, "r²SCAN+rVV10": 3.56, "optB88-vdW": 3.14, "RPBE": 2.83}, {"member": "(100), ending 2, whose outer planes as cut, with their depths in Å, are Mo2 0.0; Mo2 0.5; Si2 1.0; Mo2 1.9", "rev-vdW-DF2": 3.33, "r²SCAN+rVV10": 3.55, "optB88-vdW": 3.15, "RPBE": 2.84}], "agreement": {"margin": 0.03, "all methods": {"on_each_member's_sign": {"agree": 18, "disagree": 0}, "on_each_pair's_order": {"agree": 138, "disagree": 0, "too_close_to_tell": 15}}, "r²SCAN+rVV10 against rev-vdW-DF2": {"on_each_member's_sign": {"agree": 18, "disagree": 0}, "on_each_pair's_order": {"agree": 143, "disagree": 0, "too_close_to_tell": 10}, "mean_difference": 0.228, "mean_absolute_difference_as_percent_of_the_mean_size": 7.9, "mean_absolute_difference_in_changes_between_members_as_percent_of_their_mean_size": 6.8}, "optB88-vdW against rev-vdW-DF2": {"on_each_member's_sign": {"agree": 18, "disagree": 0}, "on_each_pair's_order": {"agree": 141, "disagree": 0, "too_close_to_tell": 12}, "mean_difference": -0.193, "mean_absolute_difference_as_percent_of_the_mean_size": 6.7, "mean_absolute_difference_in_changes_between_members_as_percent_of_their_mean_size": 3.8}, "RPBE against rev-vdW-DF2": {"on_each_member's_sign": {"agree": 18, "disagree": 0}, "on_each_pair's_order": {"agree": 141, "disagree": 0, "too_close_to_tell": 12}, "mean_difference": -0.438, "mean_absolute_difference_as_percent_of_the_mean_size": 15.2, "mean_absolute_difference_in_changes_between_members_as_percent_of_their_mean_size": 12.0}}}]}